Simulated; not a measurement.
{"series": "Diffusion of Pd along the Σ5 (210)[001] symmetric tilt boundary of metals", "what_changes": "the host", "about": "These values are gathered from the members' own records, and the series may have further members that aren't given here. A pair of members is compared in the methods that have both. The methods disagree on it if two put it in opposite orders, each by more than any stated margin, and it's otherwise too close to tell if one is within that margin. Signs are counted likewise. A percentage is null where the mean size is within the margin. Agreement between methods doesn't show that they're right.", "quantities": [{"quantity": "activation energy in the easiest direction, in eV", "methods_and_checks": ["r²SCAN forms and saddles in the DFT code, from a learned potential's search, with the other methods as single points on those structures, scaled to their own lattices. They're at 0 K, with one defect in a small periodic cell. Each activation energy counts from the lowest state in its own cell, so a boundary that binds the mover can have a higher one than the crystal and still carry more. H, B, C, N and O were made to travel only as interstitials. This sort missed its lab check, of activation energies in metals. Differences between guests in one metal were off by 0.41 eV, or 148% of their measured size. Differences between metals' self-diffusion were off by 0.50 eV, or 54% of their measured size. Most guests' measurements are of the triple product, which includes segregation, and were compared with the route's top over the guest in the perfect crystal. The median of three of our higher-energy boundaries stood for a polycrystal. Each was taken in its easiest direction, though a real polycrystal needs the harder ones too."], "members": [{"member": "Cu (fcc)", "note": "For Pd in place of Cu, with one Cu vacancy, at the boundary: at its highest point along [001] the two sides have sheared by 0.4 Å, which one defect couldn't do to a wide boundary, so that barrier may depend on the cell's width.", "r²SCAN": 1.21, "PBEsol": 1.19, "RPBE": 0.96}, {"member": "Mo (bcc)", "note": "For Pd in place of Mo, with one Mo vacancy, at the boundary: in this narrow cell it can travel through its periodic image, by a closed row of displaced atoms or by leaving a part of itself behind, which is no lone defect's route. Such forms, and the hops whose proposed paths do so, were set aside. For Pd as an interstitial, or on a site beside an interstitial Mo atom, at the boundary: in this narrow cell it can travel through its periodic image, by a closed row of displaced atoms or by leaving a part of itself behind, which is no lone defect's route. Such forms, and the hops whose proposed paths do so, were set aside. ", "r²SCAN": 1.87, "PBEsol": 1.94, "RPBE": 1.84}, {"member": "Rh (fcc)", "r²SCAN": 2.38, "PBEsol": 2.56, "RPBE": 2.2}, {"member": "Ir (fcc)", "r²SCAN": 3.12, "PBEsol": 3.43, "RPBE": 2.89}], "agreement": {"margin": 0.05, "all methods": {"on_each_member's_sign": {"agree": 4, "disagree": 0}, "on_each_pair's_order": {"agree": 6, "disagree": 0}}, "PBEsol against r²SCAN": {"on_each_member's_sign": {"agree": 4, "disagree": 0}, "on_each_pair's_order": {"agree": 6, "disagree": 0}, "mean_difference": 0.135, "mean_absolute_difference_as_percent_of_the_mean_size": 6.8, "mean_absolute_difference_in_changes_between_members_as_percent_of_their_mean_size": 17.6}, "RPBE against r²SCAN": {"on_each_member's_sign": {"agree": 4, "disagree": 0}, "on_each_pair's_order": {"agree": 6, "disagree": 0}, "mean_difference": -0.172, "mean_absolute_difference_as_percent_of_the_mean_size": 8.0, "mean_absolute_difference_in_changes_between_members_as_percent_of_their_mean_size": 11.4}}}, {"quantity": "segregation energy of the lowest state, in eV (negative where it's bound)", "methods_and_checks": ["r²SCAN forms and saddles in the DFT code, from a learned potential's search, with the other methods as single points on those structures, scaled to their own lattices. They're at 0 K, with one defect in a small periodic cell. Each activation energy counts from the lowest state in its own cell, so a boundary that binds the mover can have a higher one than the crystal and still carry more. H, B, C, N and O were made to travel only as interstitials. This sort missed its lab check, of activation energies in metals. Differences between guests in one metal were off by 0.41 eV, or 148% of their measured size. Differences between metals' self-diffusion were off by 0.50 eV, or 54% of their measured size. Most guests' measurements are of the triple product, which includes segregation, and were compared with the route's top over the guest in the perfect crystal. The median of three of our higher-energy boundaries stood for a polycrystal. Each was taken in its easiest direction, though a real polycrystal needs the harder ones too."], "members": [{"member": "Cu (fcc)", "note": "For Pd in place of Cu, with one Cu vacancy, at the boundary: at its highest point along [001] the two sides have sheared by 0.4 Å, which one defect couldn't do to a wide boundary, so that barrier may depend on the cell's width.", "r²SCAN": -0.34, "PBEsol": -0.32, "RPBE": -0.25}, {"member": "Mo (bcc)", "note": "For Pd in place of Mo, with one Mo vacancy, at the boundary: in this narrow cell it can travel through its periodic image, by a closed row of displaced atoms or by leaving a part of itself behind, which is no lone defect's route. Such forms, and the hops whose proposed paths do so, were set aside. For Pd as an interstitial, or on a site beside an interstitial Mo atom, at the boundary: in this narrow cell it can travel through its periodic image, by a closed row of displaced atoms or by leaving a part of itself behind, which is no lone defect's route. Such forms, and the hops whose proposed paths do so, were set aside. ", "r²SCAN": -1.07, "PBEsol": -0.99, "RPBE": -1.03}, {"member": "Rh (fcc)", "r²SCAN": -0.42, "PBEsol": -0.4, "RPBE": -0.4}, {"member": "Ir (fcc)", "r²SCAN": -0.57, "PBEsol": -0.52, "RPBE": -0.58}], "agreement": {"margin": 0.05, "all methods": {"on_each_member's_sign": {"agree": 4, "disagree": 0}, "on_each_pair's_order": {"agree": 6, "disagree": 0}}, "PBEsol against r²SCAN": {"on_each_member's_sign": {"agree": 4, "disagree": 0}, "on_each_pair's_order": {"agree": 6, "disagree": 0}, "mean_difference": 0.0425, "mean_absolute_difference_as_percent_of_the_mean_size": 7.1, "mean_absolute_difference_in_changes_between_members_as_percent_of_their_mean_size": 9.0}, "RPBE against r²SCAN": {"on_each_member's_sign": {"agree": 4, "disagree": 0}, "on_each_pair's_order": {"agree": 6, "disagree": 0}, "mean_difference": 0.035, "mean_absolute_difference_as_percent_of_the_mean_size": 6.7, "mean_absolute_difference_in_changes_between_members_as_percent_of_their_mean_size": 13.7}}}, {"quantity": "activation energy in the easiest direction less the perfect crystal's, in eV", "methods_and_checks": ["r²SCAN forms and saddles in the DFT code, from a learned potential's search, with the other methods as single points on those structures, scaled to their own lattices. They're at 0 K, with one defect in a small periodic cell. Each activation energy counts from the lowest state in its own cell, so a boundary that binds the mover can have a higher one than the crystal and still carry more. H, B, C, N and O were made to travel only as interstitials. This sort missed its lab check, of activation energies in metals. Differences between guests in one metal were off by 0.41 eV, or 148% of their measured size. Differences between metals' self-diffusion were off by 0.50 eV, or 54% of their measured size. Most guests' measurements are of the triple product, which includes segregation, and were compared with the route's top over the guest in the perfect crystal. The median of three of our higher-energy boundaries stood for a polycrystal. Each was taken in its easiest direction, though a real polycrystal needs the harder ones too."], "members": [{"member": "Cu (fcc)", "note": "For Pd in place of Cu, with one Cu vacancy, at the boundary: at its highest point along [001] the two sides have sheared by 0.4 Å, which one defect couldn't do to a wide boundary, so that barrier may depend on the cell's width.", "r²SCAN": -0.86, "PBEsol": -1.02, "RPBE": -0.86}, {"member": "Mo (bcc)", "note": "For Pd in place of Mo, with one Mo vacancy, at the boundary: in this narrow cell it can travel through its periodic image, by a closed row of displaced atoms or by leaving a part of itself behind, which is no lone defect's route. Such forms, and the hops whose proposed paths do so, were set aside. For Pd as an interstitial, or on a site beside an interstitial Mo atom, at the boundary: in this narrow cell it can travel through its periodic image, by a closed row of displaced atoms or by leaving a part of itself behind, which is no lone defect's route. Such forms, and the hops whose proposed paths do so, were set aside. ", "r²SCAN": -2.07, "PBEsol": -1.8, "RPBE": -1.63}, {"member": "Rh (fcc)", "r²SCAN": -1.18, "PBEsol": -1.38, "RPBE": -1.11}, {"member": "Ir (fcc)", "r²SCAN": -1.05, "PBEsol": -1.12, "RPBE": -1.02}], "agreement": {"margin": 0.05, "all methods": {"on_each_member's_sign": {"agree": 4, "disagree": 0}, "on_each_pair's_order": {"agree": 6, "disagree": 0}}, "PBEsol against r²SCAN": {"on_each_member's_sign": {"agree": 4, "disagree": 0}, "on_each_pair's_order": {"agree": 6, "disagree": 0}, "mean_difference": -0.04, "mean_absolute_difference_as_percent_of_the_mean_size": 13.6, "mean_absolute_difference_in_changes_between_members_as_percent_of_their_mean_size": 39.9}, "RPBE against r²SCAN": {"on_each_member's_sign": {"agree": 4, "disagree": 0}, "on_each_pair's_order": {"agree": 6, "disagree": 0}, "mean_difference": 0.135, "mean_absolute_difference_as_percent_of_the_mean_size": 10.5, "mean_absolute_difference_in_changes_between_members_as_percent_of_their_mean_size": 36.2}}}, {"quantity": "activation energy of that mover's dilute flux in the easiest direction less the perfect crystal's, in eV (with the segregation energy counted)", "methods_and_checks": ["r²SCAN forms and saddles in the DFT code, from a learned potential's search, with the other methods as single points on those structures, scaled to their own lattices. They're at 0 K, with one defect in a small periodic cell. Each activation energy counts from the lowest state in its own cell, so a boundary that binds the mover can have a higher one than the crystal and still carry more. H, B, C, N and O were made to travel only as interstitials. This sort missed its lab check, of activation energies in metals. Differences between guests in one metal were off by 0.41 eV, or 148% of their measured size. Differences between metals' self-diffusion were off by 0.50 eV, or 54% of their measured size. Most guests' measurements are of the triple product, which includes segregation, and were compared with the route's top over the guest in the perfect crystal. The median of three of our higher-energy boundaries stood for a polycrystal. Each was taken in its easiest direction, though a real polycrystal needs the harder ones too."], "members": [{"member": "Cu (fcc)", "note": "For Pd in place of Cu, with one Cu vacancy, at the boundary: at its highest point along [001] the two sides have sheared by 0.4 Å, which one defect couldn't do to a wide boundary, so that barrier may depend on the cell's width.", "r²SCAN": -1.21, "PBEsol": -1.34, "RPBE": -1.11}, {"member": "Mo (bcc)", "note": "For Pd in place of Mo, with one Mo vacancy, at the boundary: in this narrow cell it can travel through its periodic image, by a closed row of displaced atoms or by leaving a part of itself behind, which is no lone defect's route. Such forms, and the hops whose proposed paths do so, were set aside. For Pd as an interstitial, or on a site beside an interstitial Mo atom, at the boundary: in this narrow cell it can travel through its periodic image, by a closed row of displaced atoms or by leaving a part of itself behind, which is no lone defect's route. Such forms, and the hops whose proposed paths do so, were set aside. ", "r²SCAN": -3.14, "PBEsol": -2.79, "RPBE": -2.66}, {"member": "Rh (fcc)", "r²SCAN": -1.6, "PBEsol": -1.78, "RPBE": -1.51}, {"member": "Ir (fcc)", "r²SCAN": -1.62, "PBEsol": -1.64, "RPBE": -1.59}], "agreement": {"margin": 0.05, "all methods": {"on_each_member's_sign": {"agree": 4, "disagree": 0}, "on_each_pair's_order": {"agree": 5, "disagree": 1}}, "PBEsol against r²SCAN": {"on_each_member's_sign": {"agree": 4, "disagree": 0}, "on_each_pair's_order": {"agree": 5, "disagree": 0, "too_close_to_tell": 1}, "mean_difference": 0.005, "mean_absolute_difference_as_percent_of_the_mean_size": 9.0, "mean_absolute_difference_in_changes_between_members_as_percent_of_their_mean_size": 29.3}, "RPBE against r²SCAN": {"on_each_member's_sign": {"agree": 4, "disagree": 0}, "on_each_pair's_order": {"agree": 5, "disagree": 0, "too_close_to_tell": 1}, "mean_difference": 0.175, "mean_absolute_difference_as_percent_of_the_mean_size": 9.2, "mean_absolute_difference_in_changes_between_members_as_percent_of_their_mean_size": 23.4}}}]}